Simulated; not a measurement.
{"formula": "CaLaCuGe3", "space_group": "Fmmm", "property": "Bader charges", "method": {"name": "r²SCAN, with Bader's analysis of the density", "program": "our DFT code", "known_error": "In our tests on over 100 crystals, our DFT code's and VASP's mean charges of an element differed by 0.01 e in the median, and by about 0.3 e at most, in perchlorates, where our DFT code's match a calculation with all the electrons."}, "notes": ["A Bader charge is not an oxidation state: in a salt it's usually smaller, and in an alloy it also counts how the atoms share the space.", "Our own script averages the atoms' charges, and gives any maximum of the density on a bond between two like atoms of a non-metal or metalloid to those atoms.", "Electrons between the atoms, as in an electride, count as an atom's unless the density has a maximum there."], "values": {"mean_charges_e": {"Ca": 1.41, "La": 1.47, "Cu": -0.41, "Ge": -0.82}, "mean_basin_volumes_Å3": {"Ca": 14.6, "La": 23.2, "Cu": 19.1, "Ge": 25.1}}, "structure": {"cell": {"a": 8.371, "b": 8.763, "c": 14.424}, "sites": [["Ca", "8f", 0.25, 0.25, 0.25], ["La", "8h", 0, 0.2426, 0], ["Cu", "8i", 0, 0, 0.3324], ["Ge", "8i", 0, 0, 0.1714], ["Ge", "16n", 0.241, 0, 0.4139]], "relaxed_in": "r²SCAN", "starting_structure": "a guess, made by putting other elements into another crystal's structure, and relaxing or resizing it with learned potentials"}, "ground_state": {"method": "r²SCAN", "program": "our DFT code", "energy_above_hull_meV_per_atom": 2, "magnetic_order": "none"}, "run_times": {"this_property": ["Our DFT code, r²SCAN single point with Bader charges (12 atoms, 360 k-points): 19 s on 16 vCPUs (AMD EPYC)."]}}